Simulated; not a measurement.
{"material": "P4₁2₁2 TeO₂(101) on F-43m ZnTe(110)", "family": "junctions of semiconductors and insulators", "design": {"substrate": "ZnTe", "film": "TeO2", "fit": 1}, "method": "One abrupt interface between two stoichiometric slabs in vacuum, at 0 K, with the film strained to the substrate. Indices are on the axes of each space group's standard setting. Each crystal was relaxed beforehand in r²SCAN+rVV10 in VASP. The learned potential PET-MAD ranked its faces and endings, and with D3 chose the arrangement, and but for magnetic metals and some other magnets set the film's thinning and inner displacements and each slab's far face, which DFT holds as they are. r²SCAN+rVV10 in our DFT code (PAW, 480 eV, dipole correction) relaxed up to 6 Å on each side of the interface, and the same atoms of each slab alone, for up to three pairs of endings. The values are those of the pair with the highest work of separation less the cost of its two cuts, which is the potential's less what the bare slabs gain in DFT. Band edges are those of the unstrained bulk crystals in HSE06, plus any spin–orbit shift from r²SCAN in VASP, lined up by the atoms' potentials in each slab's middle, and followed to the interface along any field there.", "check_against_measurements": {"summary": "The valence offsets were compared with published measurements on 103 pairs, whatever face was measured, and the conduction offsets on 40, many of them derived from measured gaps. They were 0.91 and 0.93 eV off (root mean square). Half of the valence offsets were within 0.38 eV, but 19 missed by over 1 eV, and the worst by 3.9 eV. Sorted afterwards, those with a face that is said to be made neutral by a partly filled plane, or with a warning of a field, did no better than predicting no change, and those with a gap of over 6 eV were about 1.2 eV off. The work and the dipole are unchecked. About a fifth of the library was added after this comparison: most of its magnets, ordered alloys and semimetals, every crystal of over 24 atoms, and those with Pr, Nd or a noble gas.", "properties": {"valence offset": {"bar": "missed, with a mean error in a change of 0.92 eV, against a bar of 0.35 and 1.76 for predicting no change", "least_change_taken_as_resolved": "0.95 eV"}, "conduction offset": {"bar": "missed, with a mean error in a change of 0.70 eV, against a bar of 0.35 and 1.42 for predicting no change", "least_change_taken_as_resolved": "0.95 eV"}}}, "known_limit": "Our DFT code often warns that a k-mesh, which is shifted off Γ, lacks the crystal's symmetry. For 107 bulk crystals with that warning, the HSE06 gaps were within 0.1 eV of VASP's. Its effect on the slabs is untested.", "warnings": ["Nothing tests how far the two crystals would react in time, or whether this interface could be grown. Other faces, endings or oxygen contents can give very different values."], "caution": "Some of these results are doubtful; see the notes after them.", "substrate": {"formula": "ZnTe", "space_group": "F-43m", "lattice_lengths_A": [6.085, 6.085, 6.085], "face": "(110)", "cells_in_the_ending": 1, "outer_planes_before_relaxing": "ZnTe, ZnTe at 2.2 Å", "on_the_relaxed_bare_face": "each element's outermost atom lies at a depth of 0.0 Å for Te and 0.7 Å for Zn", "hse06_gap_eV": 2.03, "r2scan_rvv10_gap_without_spin_orbit_coupling_eV": 1.83, "spin_orbit_coupling_included": true, "bare_ionisation_energy_eV": 5.37, "bare_electron_affinity_eV": 3.34}, "film": {"formula": "TeO2", "space_group": "P4_12_12", "lattice_lengths_A": [4.776, 4.776, 7.6], "face": "(101)", "cells_in_the_ending": 1, "outer_planes_before_relaxing": "TeO₂, TeO at 0.9 Å, O at 1.2 Å, TeO at 1.7 Å", "on_the_relaxed_bare_face": "each element's outermost atom lies at a depth of 0.0 Å for O and 0.0 Å for Te", "note": "The lattice lengths are the unstrained crystal's, and the bare levels the strained film's.", "hse06_gap_eV": 4.13, "r2scan_rvv10_gap_without_spin_orbit_coupling_eV": 3.46, "spin_orbit_coupling_included": true, "bare_ionisation_energy_eV": 7.05, "bare_electron_affinity_eV": 2.92}, "fit": "3 cells of TeO₂(101) on 5 of ZnTe(110), with [1-1-1] along [1-11], in 130.9 Å² and 270 atoms; the film is strained by +3.7% and −1.8% in the plane and −0.8% along its normal", "values": {"valence_offset_eV": -2.42, "conduction_offset_eV": -0.33, "work_of_separation_J_per_m2": 0.26, "shortest_distance_across_A": 1.95, "interface_dipole_eV": -0.75, "alignment": "staggered (type II), with the lower conduction edge in TeO₂ and the higher valence edge in ZnTe"}, "standard_errors": {}, "definitions": {"valence_offset_eV": "The film's valence edge less the substrate's.", "conduction_offset_eV": "The film's conduction edge less the substrate's.", "work_of_separation_J_per_m2": "The energy to part the interface into two relaxed slabs, with the film still strained.", "shortest_distance_across_A": "The shortest distance between an atom of the substrate and one of the film.", "interface_dipole_eV": "How far joining raises the film's levels against the substrate's, from where a common vacuum level puts them."}, "search": ["the learned potential PET-MAD, with D3's dispersion, relaxed 32 placings, and has a work of separation of 0.29 J/m² for this one", "ZnTe ends, before relaxing and in one cell of its face, in ZnTe, ZnTe at 2.2 Å", "TeO₂ ends, before relaxing and in one cell of its face, in TeO₂, TeO at 0.9 Å, O at 1.2 Å, TeO at 1.7 Å", "TeO₂ is chiral, and the search may have laid it in either hand"], "other_endings": [], "bonding": "shortest distance across 1.95 Å (O–Zn, the film's atom first); contacts within 1.17 times their covalent radii and 0.7 Å of both atoms' shortest: O–Zn 3.1 per nm² at 1.95–2.12 Å, Te–Te 1.5 per nm² at 2.94–3.13 Å", "structure": {"cell_A": [[-8.606, 6.085, 0.0], [-4.303, -12.171, 0.0], [0.0, 0.0, 51.84]], "symbols": "Zn Te Zn Te Zn Te Zn Te Zn Te Zn Te Zn Te Zn Te Zn Te Zn Te Zn Te Zn Te Zn Te Zn Te Zn Te Zn Te Zn Te Zn Te Zn Te Zn Te Zn Te Zn Te Zn Te Zn Te Zn Te Zn Te Zn Te Zn Te Zn Te Zn Te Zn Te Zn Te Zn Te Zn Te Zn Te Zn Te Zn Te Zn Te Zn Te Zn Te Zn Te Zn Te Zn Te Zn Te Zn Te Te O O O Te O O Te O O O Te Te O O O Te O O Te O O O Te Te O O O Te O O Te O O O Te Te O O O Te O O Te O O O Te Te O O O Te O O Te O O O Te Te O O O Te O O Te O O O Te Te O O O Te O O Te O O O Te Te O O O Te O O Te O O O Te Te O O O Te O O Te O O O Te Te O O O Te O O Te O O O Te Te O O O Te O O Te O O O Te Te O O O Te O O Te O O O Te Te O O O Te O O Te O O O Te Te O O O Te O O Te O O O Te Te O O O Te O O Te O O O Te", "substrate_atoms": 90, "positions_from_the_learned_potential_A": [[-8.61, -6.55, 7.33], [-6.46, -1.69, 6.6], [-6.46, -3.03, 8.87], [-8.61, -4.56, 8.97], [-8.61, -0.01, 11.12], [-6.45, -1.54, 11.07], [-6.45, -3.04, 13.24], [-8.61, -4.56, 13.24], [-8.61, -6.09, 15.39], [-6.45, -1.52, 15.39], [-6.45, -3.04, 17.54], [-8.61, -4.56, 17.54], [-8.61, -6.12, 19.71], [-6.47, -1.5, 19.68], [-6.52, -3.01, 21.84], [-8.67, -4.51, 21.81], [-8.62, -5.9, 24.02], [-6.47, -1.7, 24.1], [-8.61, -0.47, 7.33], [-6.46, 4.4, 6.6], [-6.46, 3.06, 8.87], [-8.61, 1.53, 8.97], [-8.61, 6.07, 11.12], [-6.45, 4.55, 11.07], [-6.45, 3.04, 13.24], [-8.61, 1.52, 13.24], [-8.61, -0.0, 15.39], [-10.76, -7.61, 15.39], [-6.45, 3.04, 17.54], [-8.61, 1.52, 17.54], [-8.61, 0.05, 19.76], [-6.47, 4.55, 19.68], [-6.49, 3.02, 21.82], [-8.61, 1.46, 22.01], [-8.7, -0.34, 24.07], [-10.56, -7.67, 23.96], [-4.31, -6.55, 7.33], [-2.15, -1.69, 6.6], [-2.15, -3.03, 8.87], [-4.31, -4.56, 8.97], [-4.3, -0.01, 11.12], [-2.15, -1.54, 11.07], [-2.15, -3.04, 13.24], [-4.3, -4.56, 13.24], [-4.3, -6.09, 15.39], [-2.15, -1.52, 15.39], [-2.15, -3.04, 17.54], [-4.3, -4.56, 17.54], [-4.3, -6.08, 19.67], [-2.12, -1.51, 19.67], [-2.01, -2.91, 21.89], [-4.23, -4.37, 21.69], [-4.05, -6.38, 23.22], [-2.22, -1.74, 24.21], [-4.31, -0.47, 7.33], [-6.46, -7.77, 6.6], [-6.46, -9.11, 8.87], [-4.31, 1.53, 8.97], [-8.61, -6.1, 11.12], [-6.45, -7.62, 11.07], [-6.45, -9.13, 13.24], [-4.3, 1.52, 13.24], [-4.3, -0.0, 15.39], [-6.45, -7.61, 15.39], [-6.45, -9.13, 17.54], [-4.3, 1.52, 17.54], [-4.29, -0.02, 19.69], [-6.44, -7.62, 19.66], [-6.35, -9.28, 21.73], [-4.3, 1.53, 21.83], [-4.33, -0.38, 23.58], [-6.4, -7.31, 23.52], [-8.61, 5.62, 7.33], [-10.76, -1.69, 6.6], [-10.76, -3.03, 8.87], [-4.31, -10.64, 8.97], [-4.3, -6.1, 11.12], [-10.76, -1.54, 11.07], [-10.76, -3.04, 13.24], [-4.3, -10.65, 13.24], [0.0, 0.0, 15.39], [-10.76, -1.52, 15.39], [-10.76, -3.04, 17.54], [-4.3, -10.65, 17.54], [-4.3, -12.11, 19.75], [-10.76, -1.5, 19.65], [-10.93, -3.15, 21.67], [-4.32, -10.84, 22.02], [-8.54, 5.34, 24.89], [-10.82, -1.85, 23.93], [-3.98, 2.16, 45.06], [-3.66, -10.26, 44.96], [-8.29, 2.04, 45.24], [-1.28, -1.79, 44.54], [-8.05, 3.93, 44.3], [-6.74, -10.11, 43.96], [-5.26, -7.83, 43.59], [-11.36, -4.8, 43.45], [-12.11, -6.52, 43.14], [-4.63, -10.42, 42.33], [-8.04, 3.04, 42.62], [-5.96, -9.11, 42.3], [-9.6, 2.76, 41.15], [-4.62, -8.06, 41.02], [-1.29, -1.47, 41.06], [-2.22, 0.98, 40.41], [-0.45, 0.28, 40.12], [-8.12, 2.51, 39.98], [-10.88, -7.42, 39.49], [-3.84, -8.43, 39.33], [-4.37, -10.21, 38.99], [-5.88, -8.07, 38.53], [-0.62, -0.62, 38.48], [-7.22, 3.37, 38.33], [-2.24, -1.03, 37.11], [-10.14, -7.85, 36.98], [-2.54, 0.83, 37.03], [-7.75, -8.94, 36.37], [-5.97, -9.6, 36.11], [-0.74, -1.28, 35.97], [-12.1, -5.12, 35.47], [-9.36, -8.16, 35.32], [-5.59, -7.91, 34.98], [-7.09, 4.37, 34.52], [-6.14, -10.49, 34.47], [-8.43, 5.67, 34.32], [-3.46, 1.27, 33.1], [-11.36, -5.55, 32.97], [-8.06, -9.04, 33.02], [-8.97, 3.5, 32.36], [-7.19, 2.84, 32.1], [-1.95, 1.02, 31.96], [-4.71, -8.91, 31.46], [-10.61, -5.86, 31.28], [-6.76, 4.51, 30.89], [-12.64, -5.51, 30.54], [-7.31, -8.27, 30.48], [-5.36, -10.28, 30.32], [-8.87, 1.63, 29.11], [-4.09, -9.47, 28.65], [-8.96, 3.52, 29.25], [-1.72, -0.49, 28.23], [-8.49, 5.11, 28.08], [-7.33, -9.03, 28.04], [-5.8, 3.72, 27.37], [-12.08, -3.73, 26.9], [-12.67, -5.51, 26.48], [-5.4, -9.33, 26.17], [-8.43, 4.02, 26.54], [-6.74, -8.02, 26.36], [-8.28, 0.13, 45.06], [-3.66, -0.12, 44.96], [-3.99, -6.07, 45.24], [-5.59, -3.82, 44.54], [-3.74, -4.19, 44.3], [-6.74, 0.03, 43.96], [-5.26, 2.32, 43.59], [-2.75, -0.74, 43.45], [-3.5, -2.47, 43.14], [-4.63, -0.28, 42.33], [-3.74, -5.07, 42.62], [-5.96, 1.03, 42.3], [-5.3, -5.35, 41.15], [-4.62, 2.08, 41.02], [-5.59, -3.5, 41.06], [-6.52, -1.05, 40.41], [-4.75, -1.75, 40.12], [-3.82, -5.61, 39.98], [-2.27, -3.36, 39.49], [-3.84, 1.72, 39.33], [-4.37, -0.07, 38.99], [-5.88, 2.07, 38.53], [-4.92, -2.65, 38.48], [-2.91, -4.74, 38.33], [-6.54, -3.05, 37.11], [-1.53, -3.79, 36.98], [-6.84, -1.2, 37.03], [-7.75, 1.21, 36.37], [-5.97, 0.54, 36.11], [-5.04, -3.31, 35.97], [-3.49, -1.07, 35.47], [-9.36, 1.99, 35.32], [-5.59, 2.23, 34.98], [-2.79, -3.75, 34.52], [-6.14, -0.35, 34.47], [-4.13, -2.44, 34.32], [-7.76, -0.76, 33.1], [-2.75, -1.5, 32.97], [-8.06, 1.1, 33.02], [-4.67, -4.61, 32.36], [-2.88, -5.27, 32.1], [-6.26, -1.01, 31.96], [-4.71, 1.23, 31.46], [-2.02, -1.8, 31.27], [-2.48, -3.61, 30.9], [-4.04, -1.46, 30.53], [-7.29, 1.84, 30.49], [-5.36, -0.13, 30.32], [-4.47, -6.55, 28.91], [-4.07, 0.88, 28.91], [-4.87, -4.74, 29.05], [-6.19, -2.7, 28.16], [-4.24, -2.96, 28.03], [-7.36, 1.46, 27.93], [-1.69, -4.09, 27.6], [-3.42, 0.48, 27.18], [-4.33, -1.18, 26.99], [-5.06, 1.3, 26.21], [-4.15, -3.98, 26.48], [-6.65, 2.42, 26.29], [-3.98, -7.98, 45.06], [-7.96, -2.15, 44.96], [-8.29, -8.1, 45.24], [-9.89, -5.85, 44.54], [-8.05, -6.22, 44.3], [-11.04, -2.0, 43.96], [-9.56, 0.29, 43.59], [-7.05, -2.77, 43.45], [-7.81, -4.5, 43.14], [-8.94, -2.3, 42.33], [-8.04, -7.1, 42.62], [-10.26, -1.0, 42.3], [-9.6, -7.38, 41.15], [-8.92, 0.06, 41.02], [-9.89, -5.53, 41.06], [-10.82, -3.08, 40.41], [-9.05, -3.78, 40.12], [-8.12, -7.64, 39.98], [-6.58, -5.39, 39.49], [-8.14, -0.31, 39.33], [-8.68, -2.09, 38.99], [-10.18, 0.04, 38.53], [-9.22, -4.68, 38.48], [-7.22, -6.77, 38.33], [-10.84, -5.08, 37.11], [-5.84, -5.82, 36.98], [-11.14, -3.23, 37.03], [-3.45, -6.91, 36.37], [-10.27, -1.48, 36.11], [-9.34, -5.34, 35.97], [-7.79, -3.1, 35.47], [-5.05, -6.13, 35.32], [-9.89, 0.2, 34.98], [-7.09, -5.78, 34.52], [-10.44, -2.38, 34.47], [-8.43, -4.47, 34.32], [-3.46, -8.87, 33.1], [-7.06, -3.52, 32.97], [-3.76, -7.01, 33.02], [-8.97, -6.64, 32.36], [-7.19, -7.3, 32.1], [-10.56, -3.04, 31.96], [-9.01, -0.8, 31.46], [-6.32, -3.86, 31.27], [-6.79, -5.66, 30.91], [-8.34, -3.49, 30.45], [-2.99, -6.22, 30.44], [-9.63, -2.15, 30.29], [-8.88, -8.52, 29.1], [-8.34, -1.05, 28.92], [-8.86, -6.67, 28.83], [-10.44, -4.66, 27.89], [-8.57, -4.86, 27.62], [-2.98, -6.56, 27.63], [-5.77, -6.65, 27.24], [-7.49, -1.47, 27.26], [-8.65, -2.9, 26.83], [-9.15, 0.09, 26.01], [-8.51, -5.64, 25.94], [-2.34, -5.24, 26.24]], "relaxed_positions_A": [[-8.61, -6.55, 7.33], [-6.46, -1.69, 6.6], [-6.46, -3.03, 8.87], [-8.61, -4.56, 8.97], [-8.61, -0.01, 11.12], [-6.45, -1.54, 11.07], [-6.45, -3.04, 13.24], [-8.61, -4.56, 13.24], [-8.61, -6.09, 15.39], [-6.45, -1.52, 15.39], [-6.45, -3.04, 17.54], [-8.61, -4.56, 17.54], [-8.61, -6.12, 19.71], [-6.47, -1.48, 19.68], [-6.53, -3.01, 21.82], [-8.68, -4.5, 21.81], [-8.59, -5.88, 24.03], [-6.46, -1.72, 24.1], [-8.61, -0.47, 7.33], [-6.46, 4.4, 6.6], [-6.46, 3.06, 8.87], [-8.61, 1.53, 8.97], [-8.61, 6.07, 11.12], [-6.45, 4.55, 11.07], [-6.45, 3.04, 13.24], [-8.61, 1.52, 13.24], [-8.61, 0.0, 15.39], [-10.76, -7.61, 15.39], [-6.45, 3.04, 17.54], [-8.61, 1.52, 17.54], [-8.62, 0.06, 19.76], [-6.47, 4.55, 19.7], [-6.49, 3.03, 21.84], [-8.62, 1.47, 22.04], [-8.7, -0.38, 24.04], [-10.53, -7.66, 23.99], [-4.31, -6.55, 7.33], [-2.15, -1.69, 6.6], [-2.15, -3.03, 8.87], [-4.31, -4.56, 8.97], [-4.3, -0.01, 11.12], [-2.15, -1.54, 11.07], [-2.15, -3.04, 13.24], [-4.3, -4.56, 13.24], [-4.3, -6.09, 15.39], [-2.15, -1.52, 15.39], [-2.15, -3.04, 17.54], [-4.3, -4.56, 17.54], [-4.31, -6.07, 19.66], [-2.11, -1.49, 19.66], [-1.99, -2.87, 21.88], [-4.22, -4.33, 21.67], [-4.02, -6.33, 23.18], [-2.23, -1.74, 24.23], [-4.31, -0.47, 7.33], [-6.46, -7.77, 6.6], [-6.46, -9.11, 8.87], [-4.31, 1.53, 8.97], [-8.61, -6.1, 11.12], [-6.45, -7.62, 11.07], [-6.45, -9.13, 13.24], [-4.3, 1.52, 13.24], [-4.3, 0.0, 15.39], [-6.45, -7.61, 15.39], [-6.45, -9.13, 17.54], [-4.3, 1.52, 17.54], [-4.29, -0.0, 19.69], [-6.44, -7.62, 19.67], [-6.33, -9.27, 21.74], [-4.3, 1.53, 21.86], [-4.33, -0.36, 23.61], [-6.36, -7.28, 23.53], [-8.61, 5.62, 7.33], [-10.76, -1.69, 6.6], [-10.76, -3.03, 8.87], [-4.31, -10.64, 8.97], [-4.3, -6.1, 11.12], [-10.76, -1.54, 11.07], [-10.76, -3.04, 13.24], [-4.3, -10.65, 13.24], [0.0, 0.0, 15.39], [-10.76, -1.52, 15.39], [-10.76, -3.04, 17.54], [-4.3, -10.65, 17.54], [-4.29, -12.1, 19.75], [-10.77, -1.49, 19.66], [-10.94, -3.15, 21.67], [-4.32, -10.86, 22.04], [-8.54, 5.34, 24.88], [-10.85, -1.85, 23.94], [-3.99, 2.16, 45.04], [-3.67, -10.26, 44.94], [-8.3, 2.04, 45.22], [-1.29, -1.79, 44.52], [-8.06, 3.93, 44.28], [-6.75, -10.11, 43.95], [-5.27, -7.82, 43.57], [-11.37, -4.8, 43.43], [-12.12, -6.52, 43.12], [-4.64, -10.42, 42.31], [-8.05, 3.04, 42.61], [-5.97, -9.11, 42.28], [-9.61, 2.77, 41.13], [-4.63, -8.06, 41.0], [-1.3, -1.47, 41.04], [-2.23, 0.98, 40.39], [-0.46, 0.28, 40.1], [-8.13, 2.51, 39.96], [-10.89, -7.42, 39.47], [-3.84, -8.42, 39.31], [-4.38, -10.21, 38.97], [-5.89, -8.07, 38.52], [-0.63, -0.62, 38.46], [-7.23, 3.38, 38.32], [-2.25, -1.02, 37.09], [-10.15, -7.85, 36.97], [-2.55, 0.83, 37.01], [-7.76, -8.93, 36.36], [-5.98, -9.6, 36.09], [-0.74, -1.28, 35.95], [-12.11, -5.12, 35.46], [-9.37, -8.15, 35.3], [-5.6, -7.91, 34.96], [-7.1, 4.37, 34.51], [-6.15, -10.49, 34.45], [-8.44, 5.67, 34.3], [-3.47, 1.27, 33.08], [-11.37, -5.55, 32.96], [-8.07, -9.04, 33.0], [-8.98, 3.51, 32.34], [-7.2, 2.84, 32.08], [-1.96, 1.02, 31.94], [-4.72, -8.91, 31.45], [-10.62, -5.86, 31.26], [-6.77, 4.51, 30.88], [-12.64, -5.51, 30.53], [-7.31, -8.25, 30.47], [-5.36, -10.28, 30.3], [-8.86, 1.62, 29.1], [-4.08, -9.46, 28.67], [-8.99, 3.5, 29.23], [-1.69, -0.48, 28.24], [-8.48, 5.09, 28.07], [-7.34, -9.04, 28.05], [-5.8, 3.67, 27.37], [-12.08, -3.73, 26.92], [-12.63, -5.51, 26.49], [-5.4, -9.34, 26.2], [-8.45, 4.02, 26.54], [-6.74, -8.03, 26.35], [-8.29, 0.13, 45.04], [-3.67, -0.12, 44.94], [-4.0, -6.07, 45.22], [-5.6, -3.82, 44.52], [-3.75, -4.19, 44.28], [-6.75, 0.03, 43.95], [-5.27, 2.32, 43.57], [-2.76, -0.74, 43.43], [-3.51, -2.46, 43.12], [-4.64, -0.27, 42.31], [-3.75, -5.07, 42.61], [-5.97, 1.03, 42.28], [-5.31, -5.35, 41.13], [-4.63, 2.09, 41.0], [-5.6, -3.5, 41.04], [-6.53, -1.05, 40.39], [-4.76, -1.75, 40.1], [-3.83, -5.6, 39.96], [-2.28, -3.36, 39.47], [-3.84, 1.72, 39.31], [-4.38, -0.06, 38.97], [-5.89, 2.07, 38.52], [-4.93, -2.65, 38.46], [-2.92, -4.74, 38.32], [-6.55, -3.05, 37.09], [-1.54, -3.79, 36.97], [-6.85, -1.2, 37.01], [-7.76, 1.21, 36.36], [-5.98, 0.55, 36.09], [-5.05, -3.31, 35.95], [-3.5, -1.07, 35.46], [-9.37, 1.99, 35.3], [-5.6, 2.23, 34.96], [-2.8, -3.75, 34.51], [-6.15, -0.35, 34.45], [-4.14, -2.44, 34.3], [-7.77, -0.76, 33.08], [-2.76, -1.49, 32.96], [-8.07, 1.1, 33.0], [-4.68, -4.61, 32.34], [-2.89, -5.27, 32.08], [-6.27, -1.01, 31.94], [-4.72, 1.23, 31.45], [-2.03, -1.81, 31.26], [-2.49, -3.61, 30.89], [-4.05, -1.46, 30.52], [-7.29, 1.86, 30.48], [-5.35, -0.13, 30.3], [-4.49, -6.56, 28.89], [-4.06, 0.84, 28.9], [-4.9, -4.76, 29.03], [-6.17, -2.66, 28.18], [-4.25, -2.99, 28.01], [-7.38, 1.45, 27.93], [-1.66, -4.15, 27.59], [-3.4, 0.46, 27.19], [-4.28, -1.2, 26.98], [-5.05, 1.27, 26.21], [-4.16, -4.0, 26.47], [-6.63, 2.4, 26.27], [-3.99, -7.98, 45.04], [-7.97, -2.15, 44.94], [-8.3, -8.1, 45.22], [-9.9, -5.85, 44.52], [-8.06, -6.21, 44.28], [-11.05, -2.0, 43.95], [-9.57, 0.29, 43.57], [-7.06, -2.77, 43.43], [-7.82, -4.49, 43.12], [-8.95, -2.3, 42.31], [-8.05, -7.1, 42.61], [-10.27, -1.0, 42.28], [-9.61, -7.38, 41.13], [-8.93, 0.06, 41.0], [-9.9, -5.53, 41.04], [-10.83, -3.08, 40.39], [-9.06, -3.78, 40.1], [-8.13, -7.63, 39.96], [-6.59, -5.39, 39.47], [-8.15, -0.31, 39.31], [-8.69, -2.09, 38.97], [-10.19, 0.04, 38.52], [-9.23, -4.67, 38.46], [-7.23, -6.77, 38.32], [-10.85, -5.08, 37.09], [-5.85, -5.82, 36.97], [-11.15, -3.22, 37.01], [-3.46, -6.91, 36.36], [-10.28, -1.48, 36.09], [-9.35, -5.34, 35.95], [-7.8, -3.09, 35.46], [-5.06, -6.13, 35.3], [-9.9, 0.2, 34.96], [-7.1, -5.77, 34.51], [-10.45, -2.38, 34.45], [-8.44, -4.47, 34.3], [-3.47, -8.87, 33.08], [-7.07, -3.52, 32.96], [-3.77, -7.01, 33.0], [-8.98, -6.64, 32.34], [-7.2, -7.3, 32.08], [-10.57, -3.04, 31.94], [-9.02, -0.8, 31.45], [-6.34, -3.87, 31.25], [-6.81, -5.66, 30.91], [-8.34, -3.48, 30.45], [-3.01, -6.2, 30.43], [-9.63, -2.15, 30.27], [-8.88, -8.53, 29.08], [-8.36, -1.08, 28.9], [-8.89, -6.69, 28.83], [-10.43, -4.63, 27.9], [-8.57, -4.86, 27.63], [-3.0, -6.59, 27.63], [-5.78, -6.67, 27.25], [-7.49, -1.47, 27.25], [-8.6, -2.92, 26.81], [-9.14, -0.0, 26.05], [-8.5, -5.65, 25.96], [-2.3, -5.31, 26.25]], "largest_force_eV_per_A": 0.038}, "notes_on_the_results": {"warnings": ["The slab of TeO₂ carries a field, by which its levels are put 0.19 eV lower at the interface than in its middle. The values are less sure for that.", "The joined cell has rearranged, moving an atom of O in TeO₂ by 1.3 Å, and another search could end elsewhere."]}, "run_times": ["structure search with the learned potential PET-MAD and D3 (270 atoms): 1,041 s on 16 vCPUs (AMD EPYC).", "r²SCAN+rVV10 potentials and edges of a bulk crystal in our DFT code, 2 runs (2 to 12 atoms): 4 to 5 s each on 16 vCPUs (AMD EPYC).", "HSE06 band edges of a bulk crystal in our DFT code, 2 runs (2 to 12 atoms): 10 to 26 s each on 16 vCPUs (AMD EPYC, Intel Xeon).", "r²SCAN+rVV10 relaxation of a slab in our DFT code, 3 runs (90 to 270 atoms): 55 to 1,281 s each on 16 vCPUs (AMD EPYC).", "r²SCAN+rVV10 single point of a slab in our DFT code, 3 runs (90 to 270 atoms): 97 to 286 s each on 16 vCPUs (AMD EPYC, Intel Xeon)."]}